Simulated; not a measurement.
{"property": "energy of slip along a plane", "host": "Re", "host_structure": "hcp", "slip": "slip by 1/3[-1 -1 2 3] on (1 1 -2 2)", "series": ["The slip by 1/3[-1 -1 2 3] on (1 1 -2 2) in hcp crystals", "Slip in hcp Re"], "definition": "It's the generalised stacking-fault energy: the excess over the perfect crystal, for each unit of area, as the crystal above a plane slips on that below. Its highest value is the unstable fault energy, and isn't a dislocation's Peierls barrier. On the straight path the atoms and the cell relax only along the normal. On the free path they also relax sideways, at right angles to the vector. No atom relaxes along the vector, and the plane keeps its smallest cell, so a lower route may exist.", "method": "r²SCAN, with plane waves and PAW, in a leaning periodic cell of 38 atoms with no vacuum, and one slip plane in its 22 Å. The learned potential PET-MAD mapped 187 shifts, up to 1.8 Å to either side of the straight path. Its lowest route gave the free path's starts. The plane waves faded out smoothly about a cutoff of 420 eV, with Gaussian smearing of 0.2 eV, and energies are taken to zero width. It was relaxed on 7×6×1 (generalised) k-points, and its energy is on 12×11×2 (generalised). The DFT code's search for lower electronic states ran on each final structure, on the coarser mesh, and included magnetic ones. PBEsol, RPBE and LDA repeated the highest points as single points on r²SCAN's structures, at 330, 330 and 330 eV. The structures were scaled by 0.997 for PBEsol, 1.009 for RPBE and 0.992 for LDA, which brings the pure host to that functional's own volume. There is no spin–orbit coupling, and no vibration or temperature. Neighbours are listed out to 3.34 Å, or to 1.22 times the nearest one's distance if that is more.", "known_errors": "The energy of slip hasn't been checked against measurements. Cells half as long again moved six curves' tops by 0.3% on average. A search on a wider grid, with about four times the points, found no lower unbroken path for any of 20 curves drawn at random.", "geometry_r2SCAN": {"vector_in_the_printed_cells_ang": [0.0, 5.245, 0.0], "its_length_ang": 5.245, "gap_between_the_atomic_planes_ang": 1.173}, "straight_path": {"highest_energy_mJ_per_m2": {"r2SCAN": 2969, "PBEsol": 3056, "RPBE": 2763, "LDA": 3068}, "agreement": "The methods agree on the sign. They span 305, or 10% of their mean size.", "its_share_of_the_vector": 0.69, "steepest_slope_r2SCAN_GPa": 29.42, "curve_r2SCAN": {"share_of_the_vector": [0.062, 0.125, 0.188, 0.25, 0.312, 0.375, 0.438, 0.5, 0.562, 0.625, 0.688, 0.75, 0.812, 0.875, 0.938], "energy_mJ_per_m2": [330, 947, 1383, 1616, 1563, 1410, 1587, 2075, 2529, 2832, 2969, 2796, 2183, 1309, 402], "restoring_stress_GPa": [17.68, 16.72, 10.23, 2.81, -4.6, -1.35, 12.24, 15.24, 11.8, 6.86, 0.46, -12.22, -23.9, -28.88, -22.79], "expansion_along_the_normal_ang": [0.04, 0.12, 0.18, 0.21, 0.21, 0.18, 0.18, 0.22, 0.26, 0.28, 0.31, 0.32, 0.26, 0.14, 0.04], "shortest_distance_across_the_plane_ang": ["Re–Re 2.65", "Re–Re 2.61", "Re–Re 2.59", "Re–Re 2.59", "Re–Re 2.59", "Re–Re 2.50", "Re–Re 2.38", "Re–Re 2.35", "Re–Re 2.33", "Re–Re 2.33", "Re–Re 2.35", "Re–Re 2.36", "Re–Re 2.37", "Re–Re 2.43", "Re–Re 2.54"]}, "at_the_highest_point_r2SCAN": {"on_the_coarser_mesh_mJ_per_m2": 2979, "nearest_inequivalent_atoms": [{"element": "Re", "height_ang": -5.45, "neighbours_ang": "1 Re at 2.714, 3 Re at 2.734, 2 Re at 2.741, 4 Re at 2.754, 2 Re at 2.774", "bader_charge_e": 0.0}, {"element": "Re", "height_ang": -4.24, "neighbours_ang": "1 Re at 2.713, 2 Re at 2.732, 3 Re at 2.740, 3 Re at 2.757, 3 Re at 2.775", "bader_charge_e": 0.02}, {"element": "Re", "height_ang": -3.13, "neighbours_ang": "1 Re at 2.685, 1 Re at 2.703, 2 Re at 2.713, 3 Re at 2.732, 2 Re at 2.741, 1 Re at 2.769, 2 Re at 2.786", "bader_charge_e": 0.01}, {"element": "Re", "height_ang": -1.9, "neighbours_ang": "1 Re at 2.688, 2 Re at 2.706, 3 Re at 2.740, 1 Re at 2.757, 1 Re at 2.769, 2 Re at 2.786, 1 Re at 2.897", "bader_charge_e": 0.01}, {"element": "Re", "height_ang": -0.85, "neighbours_ang": "1 Re at 2.345, 2 Re at 2.687, 3 Re at 2.705, 2 Re at 2.741, 1 Re at 2.897", "bader_charge_e": -0.05}], "cell_ang": [[4.778, 0.0, 0.0], [0.0, 5.245, 0.0], [-2.389, 0.312, 22.601]], "atoms_ang": ["Re 0.796 0.223 0.824", "Re 1.593 2.846 0.824", "Re 3.186 4.743 1.999", "Re 3.982 2.120 1.999", "Re 0.796 4.017 3.165", "Re 1.593 1.395 3.165", "Re 3.186 3.292 4.346", "Re 3.982 0.669 4.346", "Re 0.796 2.566 5.505", "Re 1.593 5.189 5.505", "Re 3.186 1.841 6.713", "Re 3.982 4.463 6.713", "Re 0.796 1.115 7.821", "Re 1.593 3.738 7.821", "Re 3.186 0.390 9.057", "Re -0.796 3.012 9.057", "Re 0.796 4.909 10.102", "Re 1.593 2.287 10.102", "Re 3.186 2.545 11.804", "Re -0.796 5.167 11.804", "Re 0.796 1.819 12.848", "Re 1.593 4.442 12.848", "Re 3.186 1.094 14.085", "Re -0.796 3.716 14.085", "Re 0.796 0.368 15.192", "Re 1.593 2.991 15.192", "Re -1.593 4.888 16.400", "Re -0.796 2.265 16.400", "Re 0.796 4.162 17.559", "Re 1.593 1.540 17.559", "Re -1.593 3.437 18.740", "Re -0.796 0.814 18.740", "Re 0.796 2.711 19.906", "Re 1.593 5.334 19.906", "Re -1.593 1.986 21.081", "Re -0.796 4.608 21.081", "Re 0.796 1.260 22.253", "Re 1.593 3.883 22.253"]}}, "free_path": {"highest_energy_mJ_per_m2": {"r2SCAN": 2139, "PBEsol": 2278, "RPBE": 2045, "LDA": 2305}, "agreement": "The methods agree on the sign. They span 260, or 12% of their mean size.", "its_share_of_the_vector": 0.73, "curve_r2SCAN": {"share_of_the_vector": [0.062, 0.125, 0.188, 0.25, 0.312, 0.375, 0.438, 0.5, 0.562, 0.625, 0.688, 0.73, 0.75, 0.812, 0.875, 0.938], "energy_mJ_per_m2": [314, 878, 1292, 1566, 1529, 1276, 1151, 1190, 1402, 1711, 2043, 2139, 2122, 1790, 1089, 339], "restoring_stress_GPa": [17.12, 14.58, 10.64, 4.2, -5.36, -7.43, 0.0, 3.56, 9.01, 10.36, 7.76, 0.33, -3.68, -16.71, -24.32, -18.7], "expansion_along_the_normal_ang": [0.03, 0.11, 0.18, 0.21, 0.21, 0.17, 0.13, 0.12, 0.12, 0.13, 0.2, 0.25, 0.26, 0.24, 0.15, 0.04], "move_to_the_side_ang": [0.0, 0.01, 0.01, 0.01, 0.0, -0.01, -0.01, 0.0, 0.01, 0.02, -0.02, 0.01, -0.01, -0.02, 0.0, -0.01], "shortest_distance_across_the_plane_ang": ["Re–Re 2.65", "Re–Re 2.62", "Re–Re 2.61", "Re–Re 2.61", "Re–Re 2.59", "Re–Re 2.57", "Re–Re 2.51", "Re–Re 2.54", "Re–Re 2.49", "Re–Re 2.46", "Re–Re 2.48", "Re–Re 2.51", "Re–Re 2.52", "Re–Re 2.54", "Re–Re 2.58", "Re–Re 2.60"]}, "at_the_highest_point_r2SCAN": {"on_the_coarser_mesh_mJ_per_m2": 2164, "nearest_inequivalent_atoms": [{"element": "Re", "height_ang": -1.89, "neighbours_ang": "1 Re at 2.573, 1 Re at 2.646, 1 Re at 2.669, 2 Re at 2.674, 1 Re at 2.718, 1 Re at 2.774, 1 Re at 2.842, 1 Re at 2.881, 1 Re at 2.987, 1 Re at 3.082", "bader_charge_e": -0.02}, {"element": "Re", "height_ang": -1.89, "neighbours_ang": "1 Re at 2.566, 1 Re at 2.649, 1 Re at 2.666, 2 Re at 2.674, 1 Re at 2.723, 1 Re at 2.777, 1 Re at 2.848, 1 Re at 2.885, 1 Re at 2.982, 1 Re at 3.084", "bader_charge_e": -0.02}, {"element": "Re", "height_ang": -0.69, "neighbours_ang": "1 Re at 2.508, 1 Re at 2.566, 3 Re at 2.624, 1 Re at 2.715, 1 Re at 2.839, 1 Re at 2.982, 1 Re at 3.082, 1 Re at 3.095, 1 Re at 3.293", "bader_charge_e": -0.02}, {"element": "Re", "height_ang": -0.68, "neighbours_ang": "1 Re at 2.510, 1 Re at 2.573, 3 Re at 2.624, 1 Re at 2.721, 1 Re at 2.849, 1 Re at 2.987, 1 Re at 3.078, 1 Re at 3.084, 1 Re at 3.284", "bader_charge_e": -0.02}, {"element": "Re", "height_ang": 0.68, "neighbours_ang": "1 Re at 2.510, 1 Re at 2.646, 2 Re at 2.699, 1 Re at 2.733, 1 Re at 2.749, 1 Re at 2.773, 1 Re at 2.819, 1 Re at 2.832, 1 Re at 3.078, 1 Re at 3.293", "bader_charge_e": 0.01}, {"element": "Re", "height_ang": 0.69, "neighbours_ang": "1 Re at 2.508, 1 Re at 2.649, 2 Re at 2.699, 1 Re at 2.728, 1 Re at 2.742, 1 Re at 2.768, 1 Re at 2.813, 1 Re at 2.834, 1 Re at 3.095, 1 Re at 3.284", "bader_charge_e": 0.01}], "cell_ang": [[4.778, 0.0, 0.0], [0.0, 5.245, 0.0], [-2.403, 0.534, 22.539]], "atoms_ang": ["Re 0.808 0.223 0.840", "Re 1.609 2.846 0.841", "Re 3.199 4.743 2.014", "Re 3.996 2.120 2.016", "Re 0.810 4.017 3.184", "Re 1.604 1.395 3.186", "Re 3.198 3.292 4.363", "Re 3.995 0.669 4.365", "Re 0.801 2.566 5.534", "Re 1.615 5.189 5.536", "Re 3.183 1.841 6.705", "Re 4.009 4.463 6.707", "Re 0.821 1.115 7.856", "Re 1.594 3.738 7.859", "Re 3.333 0.390 9.065", "Re -0.923 3.012 9.069", "Re 1.186 4.909 10.281", "Re 1.225 2.287 10.271", "Re 3.270 2.767 11.641", "Re -0.872 5.390 11.636", "Re 0.839 2.042 12.858", "Re 1.559 4.664 12.868", "Re 3.182 1.316 13.997", "Re -0.790 3.939 13.998", "Re 0.786 0.591 15.167", "Re 1.607 3.213 15.170", "Re -1.592 5.111 16.338", "Re -0.792 2.488 16.341", "Re 0.804 4.385 17.519", "Re 1.589 1.762 17.521", "Re -1.587 3.660 18.686", "Re -0.799 1.037 18.688", "Re 0.796 2.934 19.861", "Re 1.594 5.557 19.862", "Re -1.595 2.208 21.033", "Re -0.794 4.831 21.036", "Re 0.794 1.483 22.207", "Re 1.596 4.106 22.211"]}}, "perfect_crystal_r2SCAN": {"space_group": "P6_3/mmc (194)", "unstrained_cell_to_which_the_indices_refer": {"a_ang": 2.759, "b_ang": 2.759, "c_ang": 4.461, "alpha": 90.0, "beta": 90.0, "gamma": 120.0}, "bulk_modulus_at_fixed_shape_and_sites_GPa": 387, "atoms": [{"element": "Re", "neighbours_ang": "6 Re at 2.741, 6 Re at 2.759", "bader_charge_e": 0.0}]}, "run_times": ["r²SCAN relaxation of the perfect crystal, in the DFT code (2 atoms): 23 s on 8 vCPUs (AMD EPYC).", "a search of paths of slip on the learned potential PET-MAD (22 atoms): 72 s on 16 vCPUs (AMD EPYC).", "r²SCAN single points of the perfect crystal, in the DFT code (38 atoms): 2,527 s on 8 vCPUs (Intel Xeon).", "r²SCAN relaxations and single points along a slip, in the DFT code, 32 runs (38 atoms): 353 to 1,361 s each on 16 vCPUs (AMD EPYC, AMD EPYC 9755, Intel Xeon, Intel Xeon 6975P-C).", "PBEsol search for the perfect crystal's volume, in the DFT code (2 atoms): 11 s on 8 vCPUs (AMD EPYC).", "PBEsol single points on r²SCAN's structures, in the DFT code (38 atoms): 317 s on 16 vCPUs (AMD EPYC).", "RPBE search for the perfect crystal's volume, in the DFT code (2 atoms): 14 s on 8 vCPUs (AMD EPYC).", "RPBE single points on r²SCAN's structures, in the DFT code (38 atoms): 661 s on 16 vCPUs (Intel Xeon 6975P-C).", "LDA search for the perfect crystal's volume, in the DFT code (2 atoms): 24 s on 8 vCPUs (Intel Xeon).", "LDA single points on r²SCAN's structures, in the DFT code (38 atoms): 585 s on 16 vCPUs (AMD EPYC 9755)."]}